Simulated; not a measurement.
{"material": "R3m BaTiO₃(11-20) on Pnma SrSnO₃(001)", "family": "junctions of semiconductors and insulators", "design": {"substrate": "SrSnO3", "film": "BaTiO3 R3m", "fit": 1}, "method": "One abrupt interface between two stoichiometric slabs in vacuum, at 0 K, with the film strained to the substrate. Indices are on the axes of each space group's standard setting. Each crystal was relaxed beforehand in r²SCAN+rVV10 in VASP. The learned potential PET-MAD ranked its faces and endings, and with D3 chose the arrangement, and but for magnetic metals and some other magnets set the film's thinning and inner displacements and each slab's far face, which DFT holds as they are. r²SCAN+rVV10 in our DFT code (PAW, 480 eV, dipole correction) relaxed up to 6 Å on each side of the interface, and the same atoms of each slab alone, for up to three pairs of endings. The values are those of the pair with the highest work of separation less the cost of its two cuts, which is the potential's less what the bare slabs gain in DFT. Band edges are those of the unstrained bulk crystals in HSE06, plus any spin–orbit shift from r²SCAN in VASP, lined up by the atoms' potentials in each slab's middle, and followed to the interface along any field there.", "check_against_measurements": {"summary": "The valence offsets were compared with published measurements on 103 pairs, whatever face was measured, and the conduction offsets on 40, many of them derived from measured gaps. They were 0.91 and 0.93 eV off (root mean square). Half of the valence offsets were within 0.38 eV, but 19 missed by over 1 eV, and the worst by 3.9 eV. Sorted afterwards, those with a face that is said to be made neutral by a partly filled plane, or with a warning of a field, did no better than predicting no change, and those with a gap of over 6 eV were about 1.2 eV off. The work and the dipole are unchecked. About a fifth of the library was added after this comparison: most of its magnets, ordered alloys and semimetals, every crystal of over 24 atoms, and those with Pr, Nd or a noble gas.", "properties": {"valence offset": {"bar": "missed, with a mean error in a change of 0.92 eV, against a bar of 0.35 and 1.76 for predicting no change", "least_change_taken_as_resolved": "0.95 eV"}, "conduction offset": {"bar": "missed, with a mean error in a change of 0.70 eV, against a bar of 0.35 and 1.42 for predicting no change", "least_change_taken_as_resolved": "0.95 eV"}}}, "warnings": ["Nothing tests how far the two crystals would react in time, or whether this interface could be grown. Other faces, endings or oxygen contents can give very different values."], "caution": "Some of these results are doubtful; see the notes after them.", "substrate": {"formula": "SrSnO3", "space_group": "Pnma", "lattice_lengths_A": [5.719, 8.081, 5.718], "face": "(001)", "cells_in_the_ending": 1, "outer_planes_before_relaxing": "O₂, O at 0.9 Å, Sr₂Sn₂ at 1.2 Å, O at 1.6 Å", "on_the_relaxed_bare_face": "each element's outermost atom lies at a depth of 0.0 Å for O, 0.7 Å for Sr and 1.1 Å for Sn", "hse06_gap_eV": 3.57, "r2scan_rvv10_gap_without_spin_orbit_coupling_eV": 2.65, "spin_orbit_coupling_included": true, "bare_ionisation_energy_eV": 7.52, "bare_electron_affinity_eV": 3.95}, "film": {"formula": "BaTiO3", "space_group": "R3m", "lattice_lengths_A": [5.654, 5.654, 6.944], "face": "(11-20)", "cells_in_the_ending": 1, "outer_planes_before_relaxing": "O, BaTiO at 1.4 Å, O₂ at 2.8 Å (the cut goes through a plane of O₂, and leaves it partly filled, with O)", "on_the_relaxed_bare_face": "each element's outermost atom lies at a depth of 0.0 Å for O, 1.0 Å for Ba and 1.2 Å for Ti", "note": "The lattice lengths are the unstrained crystal's, and the bare levels the strained film's.", "hse06_gap_eV": 3.67, "r2scan_rvv10_gap_without_spin_orbit_coupling_eV": 2.6, "spin_orbit_coupling_included": true, "bare_ionisation_energy_eV": 7.06, "bare_electron_affinity_eV": 3.39}, "fit": "2 cells of BaTiO₃(11-20) on 1 of SrSnO₃(001), with [1-102] along [100], in 46.2 Å² and 140 atoms; the film is strained by +1.1% and +0.8% in the plane and −0.1% along its normal", "values": {"valence_offset_eV": 0.05, "conduction_offset_eV": 0.15, "work_of_separation_J_per_m2": 2.94, "shortest_distance_across_A": 2.02, "interface_dipole_eV": -0.41, "alignment": "between types I and II, as the two valence edges are nearly level"}, "standard_errors": {"work_of_separation_J_per_m2": 0.08, "valence_offset_eV": 0.04, "conduction_offset_eV": 0.04, "interface_dipole_eV": 0.17, "shortest_distance_across_A": 0.02}, "definitions": {"valence_offset_eV": "The film's valence edge less the substrate's.", "conduction_offset_eV": "The film's conduction edge less the substrate's.", "work_of_separation_J_per_m2": "The energy to part the interface into two relaxed slabs, with the film still strained.", "shortest_distance_across_A": "The shortest distance between an atom of the substrate and one of the film.", "interface_dipole_eV": "How far joining raises the film's levels against the substrate's, from where a common vacuum level puts them.", "standard_errors": "Rough allowances for tied endings, a field in a slab, charge in r²SCAN's bands or a semimetal's gap on the k-mesh. They aren't statistical, and leave out the method's own error."}, "search": ["the learned potential PET-MAD, with D3's dispersion, relaxed 48 placings of 2 pairs of endings, and has a work of separation of 3.00 J/m² for this one", "SrSnO₃ ends, before relaxing and in one cell of its face, in O₂, O at 0.9 Å, Sr₂Sn₂ at 1.2 Å, O at 1.6 Å", "BaTiO₃ ends, before relaxing and in one cell of its face, in O, BaTiO at 1.4 Å, O₂ at 2.8 Å (the cut goes through a plane of O₂, and leaves it partly filled, with O)"], "other_endings": ["in the same DFT with SrSnO₃ ending in O, O at 0.4 Å, O at 1.2 Å, Sr₂Sn₂ at 1.6 Å (the cut goes through a plane of O₂, and leaves it partly filled, with O), which ranks 0.00 J/m² behind: valence offset +0.13 eV, conduction offset +0.22 eV, dipole −0.76 eV and work of separation 3.09 J/m², with a bare ionisation energy of 7.94 eV for SrSnO₃ and Ti–O nearest across (its joined cell's furthest atom, of O, moved 2.70 Å; less sure, for a field in a slab and a rearranged joined cell)", "another pair of endings ties with the first, in this ranking or in the potential's alone, so its values could have come first"], "bonding": "shortest distance across 2.02 Å (Ti–O, the film's atom first); contacts within 1.17 times their covalent radii and 0.7 Å of both atoms' shortest: Ti–O 4.3 per nm² at 2.02–2.03 Å, O–Sn 4.3 per nm² at 2.08–2.09 Å, Ba–O 4.3 per nm² at 2.66–3.10 Å, O–Sr 8.7 per nm² at 2.67–2.81 Å", "structure": {"cell_A": [[5.719, 0.0, 0.0], [0.0, 8.081, 0.0], [0.0, 0.0, 53.76]], "symbols": "O O O Sr Sn Sn Sr O O O O O O Sr Sn Sn Sr O O O O O O Sr Sn Sn Sr O O O O O O Sr Sn Sn Sr O O O O O O Sr Sn Sn Sr O O O O O O Sr Sn Sn Sr O O O O O O Sr Sn Sn Sr O O O O Ba Ti O O O Ba Ti O O O Ba Ti O O O Ba Ti O O O Ba Ti O O O Ba Ti O O O Ba Ti O O O Ba Ti O O O Ba Ti O O O Ba Ti O O O Ba Ti O O O Ba Ti O O O Ba Ti O O O Ba Ti O O", "substrate_atoms": 70, "positions_from_the_learned_potential_A": [[1.72, 8.01, 7.35], [1.72, 4.11, 7.35], [5.39, 2.02, 7.93], [2.87, 6.06, 8.27], [0.1, 3.99, 8.43], [0.1, 0.05, 8.44], [2.83, 2.02, 8.07], [5.43, 6.06, 8.53], [4.04, 0.22, 9.49], [4.05, 3.82, 9.49], [1.12, 0.26, 10.16], [1.12, 3.78, 10.16], [2.74, 6.06, 10.8], [5.52, 2.02, 11.25], [2.86, 4.04, 11.2], [2.86, 8.08, 11.2], [0.13, 6.06, 11.25], [2.98, 2.02, 11.58], [4.47, 7.8, 12.45], [4.47, 4.32, 12.45], [1.62, 7.8, 12.83], [1.62, 4.32, 12.83], [0.07, 2.02, 13.69], [3.01, 6.06, 14.04], [0.0, 4.04, 14.07], [0.0, 0.0, 14.07], [2.71, 2.02, 14.1], [5.65, 6.06, 14.45], [4.1, 0.28, 15.31], [4.1, 3.76, 15.31], [1.24, 0.28, 15.69], [1.24, 3.76, 15.69], [2.79, 6.06, 16.55], [5.57, 2.02, 16.9], [2.86, 4.04, 16.93], [2.86, 0.0, 16.93], [0.15, 6.06, 16.96], [2.93, 2.02, 17.31], [4.47, 7.8, 18.17], [4.47, 4.32, 18.17], [1.62, 7.8, 18.55], [1.62, 4.32, 18.55], [0.07, 2.02, 19.41], [3.01, 6.06, 19.76], [0.0, 4.04, 19.79], [0.0, 0.0, 19.79], [2.71, 2.02, 19.82], [5.65, 6.06, 20.17], [4.1, 0.28, 21.03], [4.1, 3.76, 21.03], [1.23, 0.28, 21.41], [1.23, 3.76, 21.42], [2.8, 6.06, 22.28], [5.57, 2.02, 22.62], [2.86, 4.04, 22.63], [2.86, 0.01, 22.63], [0.13, 6.06, 22.68], [2.94, 2.02, 23.04], [4.45, 7.85, 23.91], [4.46, 4.27, 23.9], [1.62, 7.83, 24.24], [1.63, 4.29, 24.25], [0.07, 2.02, 25.27], [2.94, 6.08, 25.54], [0.01, 4.06, 25.47], [0.01, 8.07, 25.47], [2.82, 2.04, 25.55], [5.69, 6.06, 25.72], [4.2, 0.09, 26.87], [4.2, 3.91, 26.87], [1.46, 4.03, 46.41], [0.03, 6.09, 45.38], [2.67, 4.11, 45.16], [3.04, 6.02, 45.24], [1.55, 4.03, 43.75], [4.49, 4.02, 43.92], [2.89, 6.1, 42.4], [5.65, 4.15, 42.46], [0.07, 6.01, 42.46], [4.4, 4.03, 41.04], [1.54, 4.03, 41.01], [0.01, 6.09, 39.61], [2.79, 4.13, 39.61], [2.92, 6.0, 39.61], [1.54, 4.03, 38.22], [4.4, 4.03, 38.18], [2.87, 6.09, 36.79], [5.65, 4.13, 36.79], [0.06, 6.0, 36.79], [4.4, 4.03, 35.39], [1.54, 4.03, 35.36], [0.01, 6.09, 33.96], [2.79, 4.13, 33.96], [2.92, 6.0, 33.96], [1.53, 4.02, 32.59], [4.39, 4.01, 32.54], [2.85, 6.1, 31.14], [5.65, 4.14, 31.14], [0.06, 6.0, 31.17], [4.38, 4.04, 29.76], [1.51, 4.04, 29.74], [5.71, 6.1, 28.37], [2.8, 4.13, 28.29], [2.89, 5.99, 28.25], [1.46, 3.93, 26.99], [1.46, 8.07, 46.41], [0.03, 2.05, 45.38], [2.67, 0.07, 45.16], [3.04, 1.98, 45.24], [1.55, 8.08, 43.75], [4.49, 8.06, 43.92], [2.89, 2.06, 42.4], [5.65, 0.11, 42.46], [0.07, 1.97, 42.46], [4.4, 8.07, 41.04], [1.54, 8.08, 41.01], [0.01, 2.05, 39.61], [2.79, 0.08, 39.61], [2.92, 1.96, 39.61], [1.54, 8.07, 38.22], [4.4, 8.08, 38.18], [2.87, 2.05, 36.79], [5.65, 0.08, 36.79], [0.06, 1.96, 36.79], [4.4, 8.07, 35.39], [1.54, 8.08, 35.36], [0.01, 2.05, 33.96], [2.79, 0.08, 33.96], [2.92, 1.96, 33.96], [1.53, 8.07, 32.59], [4.39, 8.06, 32.54], [2.85, 2.06, 31.15], [5.65, 0.09, 31.14], [0.06, 1.95, 31.14], [4.38, 8.05, 29.76], [1.51, 8.04, 29.74], [5.69, 2.05, 28.36], [2.8, 0.13, 28.3], [2.88, 1.96, 28.39], [1.46, 0.08, 26.99]], "relaxed_positions_A": [[1.72, 8.01, 7.35], [1.72, 4.11, 7.35], [5.39, 2.02, 7.93], [2.87, 6.06, 8.27], [0.1, 3.99, 8.43], [0.1, 0.05, 8.44], [2.83, 2.02, 8.07], [5.43, 6.06, 8.53], [4.04, 0.22, 9.49], [4.05, 3.82, 9.49], [1.12, 0.26, 10.16], [1.12, 3.78, 10.16], [2.74, 6.06, 10.8], [5.52, 2.02, 11.25], [2.86, 4.04, 11.2], [2.86, 8.08, 11.2], [0.13, 6.06, 11.25], [2.98, 2.02, 11.58], [4.47, 7.8, 12.45], [4.47, 4.32, 12.45], [1.62, 7.8, 12.83], [1.62, 4.32, 12.83], [0.07, 2.02, 13.69], [3.01, 6.06, 14.04], [0.0, 4.04, 14.07], [0.0, 0.0, 14.07], [2.71, 2.02, 14.1], [5.65, 6.06, 14.45], [4.1, 0.28, 15.31], [4.1, 3.76, 15.31], [1.24, 0.28, 15.69], [1.24, 3.76, 15.69], [2.79, 6.06, 16.55], [5.57, 2.02, 16.9], [2.86, 4.04, 16.93], [2.86, 0.0, 16.93], [0.15, 6.06, 16.96], [2.93, 2.02, 17.31], [4.47, 7.8, 18.17], [4.47, 4.32, 18.17], [1.62, 7.8, 18.55], [1.62, 4.32, 18.55], [0.07, 2.02, 19.41], [3.01, 6.06, 19.76], [0.0, 4.04, 19.79], [0.0, 0.0, 19.79], [2.71, 2.02, 19.82], [5.65, 6.06, 20.17], [4.1, 0.28, 21.03], [4.1, 3.76, 21.03], [1.24, 0.29, 21.4], [1.24, 3.75, 21.4], [2.81, 6.06, 22.27], [5.58, 2.02, 22.63], [2.86, 4.04, 22.64], [2.86, 0.01, 22.64], [0.13, 6.06, 22.69], [2.92, 2.02, 23.03], [4.46, 7.86, 23.89], [4.47, 4.25, 23.89], [1.61, 7.81, 24.22], [1.62, 4.3, 24.23], [0.08, 2.02, 25.25], [2.94, 6.08, 25.57], [0.01, 4.05, 25.48], [0.01, 8.06, 25.47], [2.82, 2.04, 25.58], [5.67, 6.06, 25.71], [4.2, 0.09, 26.86], [4.2, 3.9, 26.85], [1.44, 4.03, 46.4], [0.01, 6.09, 45.37], [2.65, 4.11, 45.16], [3.02, 6.03, 45.23], [1.53, 4.04, 43.74], [4.47, 4.02, 43.91], [2.87, 6.1, 42.39], [5.63, 4.15, 42.45], [0.05, 6.01, 42.45], [4.38, 4.04, 41.04], [1.52, 4.04, 41.0], [-0.01, 6.1, 39.6], [2.77, 4.13, 39.6], [2.9, 6.01, 39.61], [1.52, 4.04, 38.21], [4.38, 4.04, 38.18], [2.85, 6.1, 36.78], [5.63, 4.13, 36.78], [0.04, 6.01, 36.78], [4.38, 4.04, 35.39], [1.52, 4.04, 35.35], [-0.01, 6.1, 33.96], [2.77, 4.13, 33.96], [2.9, 6.01, 33.96], [1.5, 4.02, 32.57], [4.37, 4.02, 32.52], [2.84, 6.1, 31.13], [5.65, 4.14, 31.14], [0.04, 6.0, 31.16], [4.36, 4.04, 29.74], [1.5, 4.04, 29.73], [5.71, 6.1, 28.37], [2.8, 4.13, 28.31], [2.89, 5.99, 28.24], [1.46, 3.93, 26.98], [1.44, 8.07, 46.4], [0.01, 2.05, 45.37], [2.65, 0.07, 45.16], [3.02, 1.98, 45.23], [1.53, 8.08, 43.74], [4.47, 8.06, 43.91], [2.87, 2.06, 42.39], [5.63, 0.11, 42.45], [0.05, 1.97, 42.45], [4.38, 8.08, 41.04], [1.52, 8.08, 41.0], [-0.01, 2.06, 39.6], [2.77, 0.09, 39.6], [2.9, 1.97, 39.61], [1.52, 8.08, 38.21], [4.38, 8.08, 38.18], [2.85, 2.06, 36.78], [5.63, 0.09, 36.78], [0.04, 1.97, 36.78], [4.38, 8.08, 35.39], [1.52, 8.08, 35.35], [-0.01, 2.06, 33.96], [2.77, 0.09, 33.96], [2.9, 1.97, 33.96], [1.5, 8.07, 32.57], [4.37, 8.07, 32.52], [2.84, 2.06, 31.15], [5.65, 0.1, 31.14], [0.04, 1.96, 31.13], [4.36, 8.05, 29.74], [1.5, 8.04, 29.73], [5.69, 2.05, 28.36], [2.8, 0.13, 28.32], [2.87, 1.97, 28.38], [1.46, 0.07, 26.98]], "largest_force_eV_per_A": 0.045}, "notes_on_the_results": {"warnings": ["The slab of BaTiO₃ carries a field, by which its levels are put 0.17 eV lower at the interface than in its middle. The values are less sure for that.", "BaTiO₃'s bare levels, and so the dipole, are those of its partly filled plane, and may be far from a real surface's. So may the line-up, where the crystals hardly bond."]}, "run_times": ["structure search with the learned potential PET-MAD and D3 (140 atoms): 682 s on 16 vCPUs (AMD EPYC).", "r²SCAN+rVV10 potentials and edges of a bulk crystal in our DFT code, 2 runs (5 to 20 atoms): 8 to 15 s each on 16 vCPUs (AMD EPYC, Intel Xeon).", "HSE06 band edges of a bulk crystal in our DFT code (20 atoms): 12 s on 60 vCPUs (AMD EPYC).", "HSE06 band edges of a bulk crystal in our DFT code (5 atoms): 6 s on 16 vCPUs (AMD EPYC).", "r²SCAN+rVV10 relaxation of a slab in our DFT code, 5 runs (70 to 140 atoms): 80 to 977 s each on 16 vCPUs (AMD EPYC, Intel Xeon).", "r²SCAN+rVV10 single point of a slab in our DFT code, 5 runs (70 to 140 atoms): 42 to 554 s each on 16 vCPUs (AMD EPYC, Intel Xeon)."]}